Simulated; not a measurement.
{"series": "Paramagnetic pairs with C on a site of O in monoclinic ZrO₂, at the charge -2", "what_changes": "its partner (a small v is a vacancy)", "about": "These values are gathered from the members' own records, and the series may have further members that aren't given here. A pair of members is compared in the methods that have both. The methods disagree on it if two put it in opposite orders, each by more than any stated margin, and it's otherwise too close to tell if one is within that margin. Signs are counted likewise. A percentage is null where the mean size is within the margin. Agreement between methods doesn't show that they're right.", "quantities": [{"quantity": "the principal hyperfine coupling of ¹⁷O, for the shell and along the axis where it's largest in HSE06, in MHz", "methods_and_checks": ["These are calculated by DFT in VASP, in HSE06, a dielectric-dependent PBE0, r²SCAN and PBEsol, all at HSE06's static structure, with no spin–orbit coupling. Even in the hybrids, a small isotropic part can be off by tens of per cent or more for that reason, as each record's tests on radicals show. Each cell has one k-point. For the same spin density a coupling goes as 1/S. Against measured couplings, HSE06's median error in size was 7% for nuclei other than transition-metal guests' own, which passed our check, and 39% for those, which missed it: d³ and d⁵ ions were too small, and the d⁷ and d⁸ ions of Co, Ni and Cu too large."], "members": [{"member": "Cl_O, S = 1/2", "note": "on site 1 of O's 2 kinds (4 Zr at a mean 2.21 Å in the crystal) and site 2 of O's 2 kinds (3 Zr at a mean 2.09 Å in the crystal); a small coupling of Zr is rough; the PAW file's error in its metal's a is large", "HSE06": -11.4, "DD-PBE0": -11.3, "r²SCAN": -15.1, "PBEsol": -8.87}, {"member": "Nb_Zr, S = 1/2", "note": "on site 1 of O's 2 kinds (4 Zr at a mean 2.21 Å in the crystal); a small coupling of Zr is rough; the PAW file's error in its metal's a is large", "HSE06": -10.1, "DD-PBE0": -10.1, "r²SCAN": -12.8, "PBEsol": -8.81}], "agreement": {"margin": 1.0, "all methods": {"on_each_member's_sign": {"agree": 2, "disagree": 0}, "on_each_pair's_order": {"agree": 0, "disagree": 0, "too_close_to_tell": 1}}, "DD-PBE0 against HSE06": {"on_each_member's_sign": {"agree": 2, "disagree": 0}, "on_each_pair's_order": {"agree": 1, "disagree": 0}, "mean_difference": 0.05, "mean_absolute_difference_as_percent_of_the_mean_size": 0.5, "mean_absolute_difference_in_changes_between_members_as_percent_of_their_mean_size": 7.7}, "r²SCAN against HSE06": {"on_each_member's_sign": {"agree": 2, "disagree": 0}, "on_each_pair's_order": {"agree": 1, "disagree": 0}, "mean_difference": -3.2, "mean_absolute_difference_as_percent_of_the_mean_size": 29.8, "mean_absolute_difference_in_changes_between_members_as_percent_of_their_mean_size": 76.9}, "PBEsol against HSE06": {"on_each_member's_sign": {"agree": 2, "disagree": 0}, "on_each_pair's_order": {"agree": 0, "disagree": 0, "too_close_to_tell": 1}, "mean_difference": 1.91, "mean_absolute_difference_as_percent_of_the_mean_size": 17.8, "mean_absolute_difference_in_changes_between_members_as_percent_of_their_mean_size": 95.4}}}, {"quantity": "the principal hyperfine coupling of ⁹¹Zr, for the shell and along the axis where it's largest in HSE06, in MHz", "methods_and_checks": ["These are calculated by DFT in VASP, in HSE06, a dielectric-dependent PBE0, r²SCAN and PBEsol, all at HSE06's static structure, with no spin–orbit coupling. Even in the hybrids, a small isotropic part can be off by tens of per cent or more for that reason, as each record's tests on radicals show. Each cell has one k-point. For the same spin density a coupling goes as 1/S. Against measured couplings, HSE06's median error in size was 7% for nuclei other than transition-metal guests' own, which passed our check, and 39% for those, which missed it: d³ and d⁵ ions were too small, and the d⁷ and d⁸ ions of Co, Ni and Cu too large."], "members": [{"member": "Cl_O, S = 1/2", "note": "on site 1 of O's 2 kinds (4 Zr at a mean 2.21 Å in the crystal) and site 2 of O's 2 kinds (3 Zr at a mean 2.09 Å in the crystal); a small coupling of Zr is rough; the PAW file's error in its metal's a is large", "HSE06": 80.1, "DD-PBE0": 81.6, "r²SCAN": 62.9, "PBEsol": 51.7}, {"member": "Nb_Zr, S = 1/2", "note": "on site 1 of O's 2 kinds (4 Zr at a mean 2.21 Å in the crystal); a small coupling of Zr is rough; the PAW file's error in its metal's a is large", "HSE06": 6.59, "DD-PBE0": 6.08, "r²SCAN": 6.4, "PBEsol": 1.64}], "agreement": {"margin": 1.0, "all methods": {"on_each_member's_sign": {"agree": 2, "disagree": 0}, "on_each_pair's_order": {"agree": 1, "disagree": 0}}, "DD-PBE0 against HSE06": {"on_each_member's_sign": {"agree": 2, "disagree": 0}, "on_each_pair's_order": {"agree": 1, "disagree": 0}, "mean_difference": 0.495, "mean_absolute_difference_as_percent_of_the_mean_size": 2.3, "mean_absolute_difference_in_changes_between_members_as_percent_of_their_mean_size": 2.7}, "r²SCAN against HSE06": {"on_each_member's_sign": {"agree": 2, "disagree": 0}, "on_each_pair's_order": {"agree": 1, "disagree": 0}, "mean_difference": -8.69, "mean_absolute_difference_as_percent_of_the_mean_size": 20.1, "mean_absolute_difference_in_changes_between_members_as_percent_of_their_mean_size": 23.1}, "PBEsol against HSE06": {"on_each_member's_sign": {"agree": 2, "disagree": 0}, "on_each_pair's_order": {"agree": 1, "disagree": 0}, "mean_difference": -16.7, "mean_absolute_difference_as_percent_of_the_mean_size": 38.5, "mean_absolute_difference_in_changes_between_members_as_percent_of_their_mean_size": 31.9}}}]}